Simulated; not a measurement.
{"property": "segregation of a dopant, solute or vacancy to a planar fault", "host": "IrAl", "host_structure": "B2", "fault": "antiphase boundary on (1 1 0), with a shift of 1/2[1 -1 1]", "guest": "Mg on a site of Ir", "series": ["Guests on sites of Ir at the antiphase boundary on (1 1 0), with a shift of 1/2[1 -1 1] in B2 IrAl"], "definition": "A segregation energy is that of the cell with the guest at a site, less that with it at the reference, 11.7 Å from the fault's middle. A negative one means that the fault binds the guest. As the clean fault relaxed, its two sides moved 0.7 Å sideways from the ideal structure's.", "method": "r²SCAN, with plane waves and PAW, in a fixed periodic cell of 132 sites, in which the faults lie 23 Å apart and the guest 8.5 Å from its images. The learned potential PET-MAD, which knows no charge, relaxed 15 starts, with the guest or its neighbours pushed off each site. r²SCAN relaxed every atom, from each ideal site, keeping each start's symmetry. The plane waves faded out smoothly about a cutoff of 570 eV, with Gaussian smearing of 0.2 eV, and energies are taken to zero width. It was relaxed on 3×3×1 k-points, and its energy is on 9×8×2. The DFT code's search for lower electronic states ran on each final structure, on the coarser mesh, and included magnetic ones. PBEsol and RPBE repeated the main sites as single points on r²SCAN's structures, at 330 and 330 eV. The structures were scaled by 0.999 for PBEsol and 1.013 for RPBE, which brings the pure host to that functional's own volume. There is no spin–orbit coupling, and no vibration or temperature. Neighbours are listed out to 3.16 Å, or to 1.22 times the nearest one's distance if that is more.", "known_errors": "These segregation energies haven't been checked against measurements. Wider or longer cells, or denser k-meshes, moved the energies of ten substitutional solutes in nonmagnetic elemental metals by 0.005 eV (5%) on average, and at most by 0.02. Larger cells weren't tried in compounds. A search with three times the starts and no symmetry changed one of 13 cases drawn at random, none of them an interstitial, by over 0.01 eV. That was Ni in TiN, by 0.06, which can leave its site in several directions. A metal's expansion is an estimate, corrected by the finer mesh's stress and a guessed stiffness, and can differ by 0.05 Å from its relaxed structure's.", "segregation_energy_on_the_site_nearest_the_fault's_middle_eV": {"r2SCAN": -0.798, "PBEsol": -0.765, "RPBE": -0.76}, "agreement": "The methods agree on the sign. They span 0.038, or 5% of their mean size.", "sites": [{"height_ang": 1.15, "segregation_energy_eV": {"r2SCAN": -0.798, "PBEsol": -0.765, "RPBE": -0.76}, "r2SCAN": {"without_the_guest": {"neighbours_ang": "2 Al at 2.535, 1 Al at 2.554, 2 Al at 2.563, 2 Al at 2.625, 1 Ir at 2.917, 4 Ir at 2.994, 1 Ir at 3.076", "bader_charge_e": -2.39}, "neighbours_ang": "2 Al at 2.659, 1 Al at 2.695, 2 Al at 2.731, 2 Ir at 2.779, 2 Al at 2.795, 2 Ir at 2.923, 1 Ir at 3.007, 1 Ir at 3.063", "move_off_the_site_ang": 0.22, "bader_charge_e": 1.6, "segregation_on_the_coarser_mesh_eV": -0.893}}, {"height_ang": 3.26, "segregation_energy_eV": {"r2SCAN": 0.164, "PBEsol": 0.148, "RPBE": 0.111}, "r2SCAN": {"without_the_guest": {"neighbours_ang": "2 Al at 2.547, 2 Al at 2.590, 2 Al at 2.597, 2 Al at 2.670, 1 Ir at 2.917, 1 Ir at 2.967, 3 Ir at 2.994, 1 Ir at 3.076", "bader_charge_e": -2.28}, "neighbours_ang": "2 Al at 2.659, 2 Al at 2.672, 3 Al at 2.688, 1 Al at 2.691, 1 Ir at 2.779, 3 Ir at 2.950, 1 Ir at 3.033, 1 Ir at 3.043", "move_off_the_site_ang": 0.12, "bader_charge_e": 1.6, "segregation_on_the_coarser_mesh_eV": 0.082}}, {"height_ang": 5.36, "segregation_energy_eV": {"r2SCAN": 0.185}, "r2SCAN": {"without_the_guest": {"neighbours_ang": "2 Al at 2.567, 4 Al at 2.593, 2 Al at 2.641, 1 Ir at 2.967, 1 Ir at 2.980, 4 Ir at 2.994", "bader_charge_e": -2.27}, "neighbours_ang": "2 Al at 2.643, 2 Al at 2.649, 2 Al at 2.657, 2 Al at 2.664, 1 Ir at 2.893, 1 Ir at 2.924, 2 Ir at 2.952, 1 Ir at 3.015, 1 Ir at 3.026", "move_off_the_site_ang": 0.07, "bader_charge_e": 1.6, "segregation_on_the_coarser_mesh_eV": 0.161}}, {"height_ang": 9.58, "segregation_energy_eV": {"r2SCAN": 0.025}, "r2SCAN": {"without_the_guest": {"neighbours_ang": "4 Al at 2.590, 2 Al at 2.593, 2 Al at 2.604, 2 Ir at 2.986, 4 Ir at 2.993", "bader_charge_e": -2.31}, "neighbours_ang": "6 Al at 2.639, 2 Al at 2.644, 3 Ir at 2.955, 1 Ir at 2.961, 2 Ir at 2.985", "move_off_the_site_ang": 0.02, "bader_charge_e": 1.6, "segregation_on_the_coarser_mesh_eV": 0.026}}, {"height_ang": 11.69, "role": "the reference", "stands_at_eV": 0.0, "r2SCAN": {"without_the_guest": {"neighbours_ang": "8 Al at 2.594, 2 Ir at 2.987, 4 Ir at 2.993", "bader_charge_e": -2.31}, "neighbours_ang": "8 Al at 2.640, 2 Ir at 2.955, 4 Ir at 2.974", "move_off_the_site_ang": 0.0, "bader_charge_e": 1.6}}], "relaxation_volume_at_the_reference_from_the_cell's_pressure_r2SCAN_ang3": 3.6, "clean_fault_r2SCAN": {"energy_mJ_per_m2": 576, "expansion_along_the_normal_ang": 0.19, "volume_for_each_site_ang3": 13.52}, "perfect_crystal_r2SCAN": {"space_group": "Pm-3m (221)", "unstrained_cell_to_which_the_indices_refer": {"a_ang": 2.994, "b_ang": 2.994, "c_ang": 2.994, "alpha": 90.0, "beta": 90.0, "gamma": 90.0}, "bulk_modulus_at_fixed_shape_and_sites_GPa": 250}, "structures_r2SCAN": {"about": "The atoms are those nearest the guest, in Å from it, with z along the fault's normal.", "cell_ang": [[0.0, 8.467, 0.0], [-8.981, 0.0, 0.0], [-1.497, 0.723, 23.471]], "at_a_height_of_1.15_ang": ["Mg 0.000 0.000 0.000", "Al -1.609 -2.115 0.079", "Al 1.609 -2.116 0.078", "Al -0.003 1.310 -2.355", "Al -1.525 0.037 2.266", "Al 1.524 0.037 2.266", "Ir -1.509 -0.843 -2.177", "Ir 1.505 -0.845 -2.178", "Al -1.586 2.299 0.110", "Al 1.586 2.300 0.111", "Ir 2.912 0.143 0.202", "Ir -2.912 0.143 0.202", "Ir 0.000 -2.027 2.221", "Ir 0.000 2.112 2.218", "Al -0.003 -2.933 -2.110", "Al 2.987 1.266 -2.109", "Al -2.992 1.266 -2.110", "Ir 0.001 -4.097 0.169", "Ir 1.483 3.348 -2.218", "Ir -1.491 3.349 -2.219", "Ir 3.002 -2.080 2.298", "Ir -3.003 -2.080 2.299", "Al -0.002 -0.785 -4.255", "Ir 2.998 2.153 2.301", "Ir -2.999 2.153 2.301", "Ir -0.001 0.020 4.381", "Al 3.013 -2.972 -2.139", "Al -3.018 -2.971 -2.139"], "at_the_reference": ["Mg 0.000 0.000 0.000", "Al -1.522 2.154 0.000", "Al -1.522 -2.154 0.000", "Al 1.522 2.154 0.000", "Al 1.522 -2.154 0.000", "Al -1.522 -0.002 2.160", "Al -1.522 0.002 -2.160", "Al 1.522 -0.002 2.160", "Al 1.522 0.002 -2.160", "Ir 2.955 0.000 0.000", "Ir -2.955 0.000 0.000", "Ir 0.000 -2.103 -2.102", "Ir 0.000 2.103 2.102", "Ir 0.000 2.104 -2.102", "Ir 0.000 -2.104 2.102", "Ir 0.001 0.004 -4.233", "Ir -0.001 -0.004 4.233", "Ir 0.000 -4.234 0.000", "Ir -3.000 2.122 2.122", "Ir 3.000 -2.122 -2.122", "Ir 3.000 2.122 2.122", "Ir -3.000 -2.122 -2.122", "Ir -3.000 2.126 -2.122", "Ir 3.000 -2.126 2.122", "Ir -3.001 -2.126 2.122", "Ir 3.001 2.126 -2.122"]}, "run_times": ["r²SCAN relaxation of the perfect crystal, in the DFT code (2 atoms): 17 s on 8 vCPUs (AMD EPYC).", "a search of a boundary's structures on the learned potential PET-MAD (22 atoms): 32 s on 16 vCPUs (AMD EPYC).", "r²SCAN relaxation of a fault, with single points of it and of the perfect crystal, in the DFT code (22 atoms): 722 s on 16 vCPUs (AMD EPYC).", "a search of a guest's sites and forms on the learned potential PET-MAD (132 atoms): 36 s on 16 vCPUs (AMD EPYC).", "r²SCAN runs of the wide cell without a guest, in the DFT code, 2 runs (132 atoms): 469 to 1,190 s each on 16 vCPUs (Intel Xeon, Intel Xeon Platinum 8488C).", "r²SCAN relaxation and single point of a guest at one site, in the DFT code, 4 runs (132 atoms): 1,175 to 1,822 s each on 32 vCPUs (AMD EPYC, Intel Xeon).", "r²SCAN relaxation and single point of a guest at one site, in the DFT code (132 atoms): 2,557 s on 16 vCPUs (Intel Xeon).", "PBEsol search for the perfect crystal's volume, in the DFT code (2 atoms): 5 s on 8 vCPUs (AMD EPYC).", "PBEsol single points on r²SCAN's structures, in the DFT code, 3 runs (132 atoms): 579 to 723 s each on 16 vCPUs (Intel Xeon, Intel Xeon 6975P-C).", "RPBE search for the perfect crystal's volume, in the DFT code (2 atoms): 6 s on 8 vCPUs (AMD EPYC).", "RPBE single points on r²SCAN's structures, in the DFT code, 3 runs (132 atoms): 425 to 508 s each on 16 vCPUs (AMD EPYC, Intel Xeon, Intel Xeon 6975P-C)."]}